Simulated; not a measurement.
{"formula": "Fr2CaZn3F12", "space_group": "R-3m", "property": "Bader charges", "method": {"name": "r²SCAN, with Bader's analysis of the density", "program": "our DFT code", "known_error": "In our tests on over 100 crystals, our DFT code's and VASP's mean charges of an element differed by 0.01 e in the median, and by about 0.3 e at most, in perchlorates, where our DFT code's match a calculation with all the electrons."}, "notes": ["A Bader charge is not an oxidation state: in a salt it's usually smaller, and in an alloy it also counts how the atoms share the space.", "Our own script averages the atoms' charges, and gives any maximum of the density on a bond between two like atoms of a non-metal or metalloid to those atoms.", "Electrons between the atoms, as in an electride, count as an atom's unless the density has a maximum there.", "The values leave out spin–orbit coupling.", "The remaining notes are on the crystal's structure and ground state.", "Nearly all the compounds of Fr from which the hull is built are copies of like elements' compounds, so a missing competing phase is likelier than usual.", "Without a U, r²SCAN can turn an insulating oxide or halide with moments into a metal.", "r²SCAN can give a metal moments that are too large, or that the real one lacks, and can choose the wrong order."], "caution": "The crystal's structure or ground state is in some doubt; see the notes after the results.", "structure": {"cell": {"a": 7.481, "c": 18.254}, "sites": [["Fr", "6c", 0, 0, 0.3846], ["Ca", "3a", 0, 0, 0], ["Zn", "9d", 0.5, 0, 0.5], ["F", "18h", 0.1273, 0.8727, 0.1746], ["F", "18h", 0.1499, 0.8501, 0.9376]], "relaxed_in": "r²SCAN", "starting_structure": "a guess, made by putting other elements into another crystal's structure, with its cell estimated from like compounds, by learned potentials and a fit to DFT's volumes"}, "values": {"mean_charges_e": {"Fr": 0.96, "Ca": 1.69, "Zn": 1.69, "F": -0.72}, "mean_basin_volumes_Å3": {"Fr": 41.1, "Ca": 11.8, "Zn": 7.5, "F": 14.9}}, "ground_state": {"method": "r²SCAN", "program": "our DFT code", "energy_above_hull_meV_per_atom": 0, "magnetic_order": "ferromagnetic", "kind_of_order_is_decided_in_this_method": false}, "notes_on_the_results": {"notes": ["The remaining notes are on the crystal's structure and ground state.", "The magnetic order is undecided, since the lowest states are too close to rank with confidence.", "The ground state's Fermi level lies about 0.5 eV below a gap of about 5.7 eV, with 2 holes between them for every 18 atoms."]}, "run_times": {"this_property": ["Our DFT code, r²SCAN single point with Bader charges (18 atoms, 400 k-points, spin-polarised): 90 s on 16 vCPUs (Intel Xeon)."]}}